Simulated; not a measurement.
{"property": "ideal tensile strength", "host": "PtSi", "host_structure": "MnP-type", "load": "tension along [0 1 0]", "series": ["Ideal strengths of MnP-type PtSi", "The ideal strength of MnP-type crystals in tension along [0 1 0]"], "definition": "The crystal is stretched along [0 1 0], which is z, with its atoms and the other five stresses relaxed. The x axis is along [1 0 0]. The ideal strength is the first peak of the true stress against the engineering strain, along a path that keeps the cell's periodicity and the symmetry that the load leaves. It is an upper bound for a crystal with no defects, and real ones usually fail far below it.", "method": "r²SCAN, PBEsol and RPBE each relaxed the crystal and followed its own path, in VASP 6.6.1 (a patched build), in a cell of 8 atoms with 768 k-points and Methfessel–Paxton smearing of 0.2 eV. All values are from plane waves to 600 eV and the PAW datasets Pt_sv_GW and Si. Stresses were corrected for the basis's Pulay stress. An optimiser of ours relaxed whatever the load's symmetry leaves free, until what was left should change the stress by about 1% or 0.02 GPa, though a point, even the peak, can be some 6% high where the crystal is about to give way. The highest point was then nudged, within that symmetry, and relaxed again more tightly. A fall of under 2% or 0.12 GPa isn't counted as a peak. The peak is the highest calculated point, so its strain can be off by half a step, and its stress can be about 2% low. The runs had no spin, and at the highest stress a start from parallel moments found no lower state. There is no spin–orbit coupling, zero-point motion or temperature.", "known_errors": "On the cases calculated so far, the main method missed its check against published measurements, most of them taken from abstracts or at second hand: the limit in tension should be at least the strength of the best whiskers, nanowires and sheets, and was 2.4 times that at the median of 31 axes. But it was over 10% below in 5, mostly fcc metals along [1 1 0], whose measurements are themselves doubtful. Over all, the order was right in 84% of the pairs whose measurements differ by over 30%. In a sample of cases, a finer k-mesh with less smearing moved most peaks by under 1%, but several metals' by up to 7%. Where a curve pauses, the mesh can also decide whether that pause counts as the first peak, and so change the value severalfold. Single points in a second code, our DFT code, on the same structures gave most peak stresses within 2%, and all over 1 GPa within 6%. A metal's first slope is less certain than its peak. ", "doubts": ["Some of these results are doubtful; see the notes after them."], "peak_stress_GPa": {"r2SCAN": 19.4, "PBEsol": 17.6, "RPBE": 16.1}, "agreement": "The methods span 3.3 GPa, or 19% of their mean size.", "strain_at_the_peak_percent": {"r2SCAN": 15.0, "PBEsol": 14.2, "RPBE": 15.0}, "how_the_path_ends": {"r2SCAN, PBEsol and RPBE": "The stress passes through a smooth peak."}, "earlier_instability": "Whether a distortion that the path forbids sets in earlier wasn't tested.", "unstrained_crystal": {"space_group": "Pnma (62)", "conventional_cell_to_which_the_indices_refer": {"r2SCAN": {"a_ang": 5.612, "b_ang": 3.61, "c_ang": 5.952}, "PBEsol": {"a_ang": 5.579, "b_ang": 3.609, "c_ang": 5.921}, "RPBE": {"a_ang": 5.686, "b_ang": 3.645, "c_ang": 6.021}}, "structure_r2SCAN": {"cell_ang": [[5.612, 0.0, 0.0], [0.0, 0.0, 3.61], [0.0, -5.952, 0.0]], "atoms_ang": ["Pt -0.038 -1.154 0.903", "Pt 2.844 -4.130 2.708", "Pt 5.650 -4.797 2.708", "Pt 2.768 -1.822 0.903", "Si 0.999 -3.467 0.903", "Si 1.807 -0.492 2.708", "Si 4.613 -2.484 2.708", "Si 3.805 -5.460 0.903"]}}, "path_r2SCAN": {"columns": ["strain_percent", "stress_GPa", "energy_meV_per_atom", "volume_change_percent", "strain_along_x_percent", "strain_along_y_percent", "the_Pt–Si_bond_that_stretches_most_ang"], "rows": ["0.0 | 0.0 | 0.0 | 0.0 | 0.0 | 0.0 | 2.665", "1.0 | 1.72 | 0.8 | 0.3 | -0.3 | -0.4 | 2.672", "2.5 | 4.31 | 5.0 | 0.8 | -0.7 | -1.0 | 2.686", "5.0 | 8.5 | 19.7 | 1.6 | -1.3 | -2.0 | 2.713", "7.5 | 12.6 | 43.5 | 2.5 | -1.7 | -3.0 | 2.748", "10.0 | 16.1 | 75.5 | 3.4 | -2.0 | -4.2 | 2.79", "12.5 | 18.7 | 113.7 | 4.2 | -2.1 | -5.4 | 2.839", "15.0 | 19.4 | 155.1 | 4.5 | -2.1 | -7.2 | 2.902", "16.2 | 19.1 | 175.5 | 4.5 | -2.1 | -8.2 | 2.936", "17.5 | 17.3 | 194.7 | 4.2 | -1.7 | -9.7 | 2.996"]}, "path_PBEsol_strain_percent_and_stress_GPa": "0.0 0.02; 1.0 1.54; 2.5 3.91; 5.0 7.9; 7.5 11.8; 10.0 15.0; 12.5 17.1; 14.2 17.6; 15.0 17.6; 15.6 17.4; 16.2 16.9; 17.5 14.8", "path_RPBE_strain_percent_and_stress_GPa": "0.0 0.0; 1.0 1.39; 2.5 3.5; 5.0 7.03; 7.5 10.4; 10.0 13.3; 12.5 15.5; 15.0 16.1; 16.2 15.8; 17.5 14.2", "at_the_highest_stress_r2SCAN": {"space_group": "Pnma (62)", "stresses_xx_yy_zz_yz_xz_xy_GPa_tension_positive": [-0.01, 0.0, 19.4, 0.0, 0.0, 0.0], "bonds_in_the_cell_with_their_lengths_unstrained_and_here_ang": ["8 Pt–Si: 2.66 to 2.90", "4 Si–Si: 2.87 to 2.97", "4 Pt–Pt: 2.93 to 2.98", "8 Pt–Si: 2.44 to 2.48", "4 Pt–Si: 2.42 to 2.40", "4 Pt–Si: 2.54 to 2.50", "4 Pt–Pt: 2.88 to 2.82"], "structure": {"cell_ang": [[5.492, 0.0, 0.0], [0.0, 0.0, 4.152], [0.0, -5.525, 0.0]], "atoms_ang": ["Pt -0.113 -1.060 1.038", "Pt 2.859 -3.823 3.114", "Pt 5.605 -4.465 3.114", "Pt 2.632 -1.703 1.038", "Si 0.886 -3.355 1.038", "Si 1.860 -0.592 3.114", "Si 4.606 -2.171 3.114", "Si 3.631 -4.933 1.038"]}}, "notes_on_the_results": {"doubts": ["In r²SCAN this structure is unstable, or nearly so, even with no load: its lowest phonon is 0.87i THz at Γ, and its stiffness's least eigenvalue 54 GPa. So the values are those of a crystal that may distort only as far as its cell and symmetry allow.", "The real crystal is stable. "]}, "run_times": ["r²SCAN relaxation of the crystal, in VASP (8 atoms): 4,678 s on 32 vCPUs (AMD EPYC).", "r²SCAN relaxations along the path, in VASP, 2 runs (8 atoms): 933 to 1,260 s each on 32 vCPUs (AMD EPYC).", "r²SCAN single point at the peak, and a trial of moments, in VASP (8 atoms): 241 s on 32 vCPUs (Intel Xeon).", "r²SCAN phonons and stiffness of the unstrained crystal, in VASP (32 atoms): 6,744 s on 32 vCPUs (AMD EPYC).", "PBEsol relaxation of the crystal, in VASP (8 atoms): 160 s on 32 vCPUs (AMD EPYC).", "PBEsol relaxations along the path, in VASP (8 atoms): 1,040 s on 32 vCPUs (AMD EPYC).", "RPBE relaxation of the crystal, in VASP (8 atoms): 227 s on 32 vCPUs (AMD EPYC).", "RPBE relaxations along the path, in VASP (8 atoms): 632 s on 32 vCPUs (AMD EPYC)."]}